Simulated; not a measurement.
{"film": "amorphous In–Zn oxide (In:Zn = 1:3)", "defect": "an oxygen vacancy", "series": "Oxygen vacancies in amorphous In–Zn oxide (In:Zn = 1:3), from site to site", "method": "Plane-wave PAW DFT in our DFT code, at the one k-point (¼, ¼, ¼) and at the film's own fixed lattice. r²SCAN found the structures, with the middle of a smooth cutoff at 330 eV in the searches and then at 540 eV. HSE06, DD-PBE0 and HISS are single points at those structures, at 510 eV. DD-PBE0 has 1/ε∞ = 0.252 of exact exchange, by the film's calculated ε∞, and HISS is a double range-separated hybrid. An even number of electrons was relaxed without spin, and then tested for a lower magnetic state in r²SCAN, but in the hybrids only at saddles with a narrow gap. \"HSE06, relaxed\" is no single point, but has each structure converged again in HSE06. At each charge DFT relaxed starting structures about the site, and for a full shell that stayed there a learned potential proposed more. The lowest form at the site was taken, which needn't be the lowest in the cell. Where hops were searched, it then settled, step by step, into any lower minimum that it reaches with its electrons kept, either over less than 0.2 eV or, if that minimum is no hop away, by a way no higher than its lowest hop. Values are for the settled form unless they say otherwise. A vacancy lies at that O site of the perfect film which is left over when all O are matched to those by the least movement, so it can move while trapped electrons stay on some of the same metals. An ionised one often settles at another site, and its main level then includes that move. Annealing, which wasn't done, would let an ionised one find lower sites and the glass close up further about it, and so raise its levels. A hop moves an O or H by over 1.5 Å to another site, or changes what an H is bonded to. It keeps any trapped electrons at every minimum and saddle on its way, and in r²SCAN has a barrier back of at least 0.15 eV. Its barrier is r²SCAN's highest saddle over the start, with no zero-point energy or correction for images. Where it has several, those within 0.1 eV of that one were tested too, and some lower ones, as where its prefactor is large. Its rate adds the waiting time over any of them that lengthens the wait by a quarter or more in some method. An untested one may still be the slowest. A rate is along that one way, and counts no time in any minimum but the start. A hop's end may fall further. A single hop may be undone, so these aren't the activation energies of diffusion. Climbing-image nudged elastic bands (NEBs) ran towards the likeliest neighbouring minima. A saddle was sought at each hump, and any that converged was relaxed down both sides, until saddles, or NEBs with no hump, joined the two ends, or a few rounds had run. The lowest hops found are given, with each sort of end in turn. Rates are from harmonic transition-state theory with quantum modes and no thermal expansion, times Skodje and Truhlar's tunnelling factor for a parabolic barrier. A prefactor is one saddle's rate divided by exp(−barrier/kT), so it includes the zero-point energy, which the barrier leaves out. Every method's rate has r²SCAN's prefactor, in which any other mode within 15 cm⁻¹ of zero counts as 15. The modes are the whole cell's, at the lower cutoff. Structures and charges are r²SCAN's. In, Ga and Zn count as bonded to O within 2.65, 2.35 and 2.5 Å, and to H within 2.45, 2.2 and 2.25. A bond to O is broken or made if it passes that by 0.15 Å on both sides. Coordinates are in Å from the O, the vacant site, the H or the middle of two H.", "film's_making": "The film is modelled by 7 cubic, periodic and stoichiometric cells of 153 atoms, with no surface and no hydrogen of their own. A learned potential cooled each from a melt, at 30 K/ps from 1,900 to 700 K, at no pressure. Most compositions were cooled more slowly, but those like this one then tend to crystallise. 3 more of this film's cells were dropped for beginning to crystallise. r²SCAN relaxed the cells to zero pressure, though a cube keeps a shear stress of about 1 GPa, and aged them: it put a vacancy (neutral, and +2) or a proton at each O, or a hydride beside each metal atom, relaxed, undid that and relaxed again, and kept any form that was over 0.04 eV lower with no O–O or metal–metal bond. A wider search can still find lower ones. A sputtered or ALD film isn't made so, and its structure may differ.", "known_errors": "At 34 sites r²SCAN's search was repeated with twice the effort and another seed. Of their 50 lowest barriers, 37 stayed within 0.05 eV. The rest moved by a median of 24%, and three several-fold, mostly as the defect began in another form. At the full cutoff and with opposite finite differences, 12 hops' r²SCAN prefactors moved by 0.08 of a decade (root mean square; 20%), but the harmonic approximation itself wasn't tested. Converged again in cells eight times as large, in r²SCAN at the lower cutoff, 61 barriers moved by 0.10 eV (root mean square; 12% of their mean), and most where the defect rearranges the film widely. Nine more had saddles whose filled level lay over r²SCAN's conduction edge or within 0.3 eV of it, and at least four of those ionised. Even with their electrons kept at the defect, the nine fell by 25% on average (17% in HSE06 at those structures), and two by over 75%. At the same structures, 31 r²SCAN barriers differed in VASP by 0.05 eV (root mean square; 6%). Against the RPA at the same structures, 36 barriers of defects with H were on average 12% lower in r²SCAN, and 7 to 8% in HSE06 and DD-PBE0, while HISS's scattered by 12%. For 24 of bare vacancies, the root mean square difference was 5% in HSE06 and DD-PBE0, 10% in r²SCAN and 14% in HISS. ", "lab_check": "We found no measured barrier or rate that is known to be this defect's, so these values are unchecked. Models of films' anneals and transistors' drift that were built on like calculations have missed their tests against measurements.", "cell": {"atoms": "In18 Zn54 O81", "side_Å": 12.27, "film's_density_g/cm³": 6.03}, "site": "cell 2, site 130 (InZn3), an O that was chosen at random, apart from its cell's others", "charges": [{"charge": "+2", "start": {"vacant_O_site_in_the_perfect_film,_which_isn't_the_chosen_one": {"its_metals_(and_how_many_O_each_has)": "Zn at 2.07 Å (4 O), Zn at 2.11 Å (5 O), In at 2.12 Å (5 O), In at 2.24 Å (6 O)", "Bader_charge_e": -1.29, "electron's_potential_energy_over_the_mean_at_O_eV": 0.08}}, "search": "24 relaxations at neighbouring places, 51 NEBs and 61 saddles", "hops": [{"hop": "the vacancy moves", "saddles_on_the_way": 1, "film's_change": {"furthest_move": "O by 2.94 Å", "move_over_0.5_Å": "5 O, 5 Zn and 1 In", "bonds_broken": "3 In–O and 7 Zn–O", "bonds_made": "2 In–O and 7 Zn–O"}, "saddle": {"its_unstable_mode_moves_most": "O", "moving_O's_metals": "Zn at 1.86 Å (4 O), Zn at 1.93 Å (4 O), In at 2.07 Å (5 O)", "atoms_within_3.5_Å_of_the_moving_O_xyz": "O 0.00 0.00 0.00; Zn 1.34 0.67 -1.10; Zn -1.71 0.90 -0.02; In 0.02 -0.84 1.90; O -2.03 -0.20 1.68; O 1.88 0.25 2.19; O -2.64 -0.20 -1.38; O 0.49 1.62 -2.50; O 1.74 -0.99 -2.44; O 3.02 1.26 -0.33; Zn 3.18 -0.36 0.79; In 0.55 -2.70 -1.92", "imaginary_wavenumber_cm⁻¹": 49}, "end": {"metals_about_the_emptied_site": "In2Zn3"}, "end_over_the_start_eV": {"r²SCAN": 0.03, "HSE06": -0.06, "DD-PBE0": -0.05, "HISS": -0.03, "HSE06, relaxed": -0.06}, "barrier_eV": {"r²SCAN": 0.5, "HSE06": 0.52, "DD-PBE0": 0.53, "HISS": 0.57, "HSE06, relaxed": 0.52}, "barrier's_range_across_methods": {"eV": 0.08, "percent_of_their_mean": 14}, "zero-point_change_eV": -0.01, "rates": {"100 °C": {"prefactor_THz": 4.3, "log10_of_the_rate_per_second": {"r²SCAN": 5.9, "HSE06": 5.6, "DD-PBE0": 5.5, "HISS": 4.9, "HSE06, relaxed": 5.6}, "range_in_decades": 1.0}, "250 °C": {"prefactor_THz": 4.4, "log10_of_the_rate_per_second": {"r²SCAN": 7.9, "HSE06": 7.6, "DD-PBE0": 7.6, "HISS": 7.1, "HSE06, relaxed": 7.6}, "range_in_decades": 0.7}, "400 °C": {"prefactor_THz": 4.4, "log10_of_the_rate_per_second": {"r²SCAN": 8.9, "HSE06": 8.8, "DD-PBE0": 8.7, "HISS": 8.4, "HSE06, relaxed": 8.7}, "range_in_decades": 0.6}}}, {"hop": "the vacancy moves", "saddles_on_the_way": 2, "at_the_highest": "a rearrangement on the way", "film's_change": {"furthest_move": "O by 2.70 Å", "move_over_0.5_Å": "6 O, 4 Zn and 1 In", "bonds_broken": "2 In–O and 7 Zn–O", "bonds_made": "4 In–O and 8 Zn–O"}, "saddle": {"its_unstable_mode_moves_most": "O", "moving_O's_metals": "Zn at 1.92 Å (4 O), Zn at 1.95 Å (5 O), In at 2.02 Å (5 O)", "atoms_within_3.5_Å_of_the_moving_O_xyz": "O 0.00 0.00 0.00; Zn -1.71 -0.30 -0.80; Zn -0.04 -0.08 1.95; In 1.78 -0.29 -0.90; O -0.47 2.03 1.91; Zn -0.02 -2.85 -0.16; O -2.26 -0.19 1.79; O -1.19 -0.11 -2.81; O -1.87 -2.33 -0.89; In -0.41 3.11 0.21; O 2.10 -0.60 2.30; O 0.86 -2.32 -2.04; O 3.04 1.33 -0.17; O -0.34 -2.82 1.74", "imaginary_wavenumber_cm⁻¹": 97}, "end": {"metals_about_the_emptied_site": "InZn3"}, "end_over_the_start_eV": {"r²SCAN": -0.32, "HSE06": -0.24, "DD-PBE0": -0.24, "HISS": -0.2, "HSE06, relaxed": -0.25}, "barrier_eV": {"r²SCAN": 0.6, "HSE06": 0.61, "DD-PBE0": 0.62, "HISS": 0.7, "HSE06, relaxed": 0.61}, "barrier's_range_across_methods": {"eV": 0.1, "percent_of_their_mean": 16}, "zero-point_change_eV": -0.04, "other_saddles_that_slow_it": [{"over_r²SCAN's_highest_eV": {"r²SCAN": -0.06, "HSE06": 0.06, "DD-PBE0": 0.06, "HISS": 0.14}, "imaginary_wavenumber_cm⁻¹": 107, "zero-point_change_eV": -0.06, "prefactor_THz": {"100 °C": 340.0, "250 °C": 290.0, "400 °C": 270.0}}], "rates": {"100 °C": {"prefactor_THz": 180.0, "log10_of_the_rate_per_second": {"r²SCAN": 6.2, "HSE06": 5.3, "DD-PBE0": 5.3, "HISS": 3.2, "HSE06, relaxed": 5.4}, "range_in_decades": 3.0}, "250 °C": {"prefactor_THz": 170.0, "log10_of_the_rate_per_second": {"r²SCAN": 8.4, "HSE06": 7.8, "DD-PBE0": 7.8, "HISS": 6.4, "HSE06, relaxed": 7.9}, "range_in_decades": 2.1}, "400 °C": {"prefactor_THz": 170.0, "log10_of_the_rate_per_second": {"r²SCAN": 9.7, "HSE06": 9.2, "DD-PBE0": 9.2, "HISS": 8.1, "HSE06, relaxed": 9.3}, "range_in_decades": 1.6}}, "notes": ["Its rates count the other saddle given too, while the barrier and the prefactor beside them are those of r²SCAN's highest alone. A height over it is from single points at both saddles, as the search left them, with spin tested only at a narrow gap. Relaxed HSE06 takes HSE06's."]}, {"hop": "the vacancy moves", "saddles_on_the_way": 1, "film's_change": {"furthest_move": "O by 2.56 Å", "move_over_0.5_Å": "3 O and 4 Zn", "bonds_broken": "2 In–O and 3 Zn–O", "bonds_made": "3 In–O and 5 Zn–O"}, "saddle": {"its_unstable_mode_moves_most": "O", "moving_O's_metals": "Zn at 1.91 Å (4 O), In at 2.00 Å (4 O), Zn at 2.04 Å (4 O)", "atoms_within_3.5_Å_of_the_moving_O_xyz": "O 0.00 0.00 0.00; Zn 1.80 -0.43 -0.45; In -1.49 -0.95 0.94; Zn -0.27 1.20 -1.63; O -1.51 2.03 -0.31; O 1.69 1.42 -1.35; In 0.02 2.41 1.15; O 2.07 -1.97 0.79; O -1.08 -3.10 0.87; O -3.36 -0.15 0.60", "imaginary_wavenumber_cm⁻¹": 125}, "end": {"metals_about_the_emptied_site": "In2Zn2"}, "end_over_the_start_eV": {"r²SCAN": -0.17, "HSE06": -0.11, "DD-PBE0": -0.1, "HISS": 0.05, "HSE06, relaxed": -0.11}, "barrier_eV": {"r²SCAN": 0.66, "HSE06": 0.65, "DD-PBE0": 0.66, "HISS": 0.76, "HSE06, relaxed": 0.66}, "barrier's_range_across_methods": {"eV": 0.11, "percent_of_their_mean": 16}, "zero-point_change_eV": -0.05, "rates": {"100 °C": {"prefactor_THz": 160.0, "log10_of_the_rate_per_second": {"r²SCAN": 5.3, "HSE06": 5.4, "DD-PBE0": 5.3, "HISS": 3.9, "HSE06, relaxed": 5.3}, "range_in_decades": 1.4}, "250 °C": {"prefactor_THz": 140.0, "log10_of_the_rate_per_second": {"r²SCAN": 7.8, "HSE06": 7.8, "DD-PBE0": 7.8, "HISS": 6.8, "HSE06, relaxed": 7.8}, "range_in_decades": 1.0}, "400 °C": {"prefactor_THz": 130.0, "log10_of_the_rate_per_second": {"r²SCAN": 9.2, "HSE06": 9.2, "DD-PBE0": 9.2, "HISS": 8.4, "HSE06, relaxed": 9.2}, "range_in_decades": 0.8}}}]}, {"charge": "0", "start": {"vacant_O_site_in_the_perfect_film": {"its_metals_(and_how_many_O_each_has)": "Zn at 1.95 Å (5 O), Zn at 2.00 Å (5 O), Zn at 2.03 Å (4 O), In at 2.05 Å (5 O)", "Bader_charge_e": -1.26, "electron's_potential_energy_over_the_mean_at_O_eV": -0.43}, "trapped_electrons": {"of_the_highest_filled_level": "In with 3 O has 21% (and gains 0.79 e), Zn with 3 O has 9% (and gains 0.19 e), Zn with 5 O has 6% (and gains 0.13 e)", "closest_of_those_metals": "In–Zn at 2.93 Å, against 3.39 in the perfect film"}}, "search": "15 relaxations at neighbouring places, 22 NEBs and 23 saddles", "ionising": "It can give electrons to the conduction band. In r²SCAN the lowest such way found has its top 0.89 eV over the start. That is only an upper bound, and has no rate, since the band lies well over its true edge at this k-point. That way is lower than any hop that was found at this charge, so in r²SCAN it would probably ionise first.", "hops": [{"hop": "the vacancy moves", "saddles_on_the_way": 2, "at_the_highest": "a rearrangement on the way", "film's_change": {"furthest_move": "O by 2.32 Å", "move_over_0.5_Å": "2 O, 4 Zn and 1 In", "bonds_broken": "1 In–O and 6 Zn–O", "bonds_made": "2 In–O and 7 Zn–O"}, "saddle": {"its_unstable_mode_moves_most": "O", "moving_O's_metals": "Zn at 2.06 Å (4 O), Zn at 2.08 Å (5 O), In at 2.12 Å (5 O), Zn at 2.37 Å (5 O)", "atoms_within_3.5_Å_of_the_moving_O_xyz": "O 0.00 0.00 0.00; Zn 0.60 -1.50 1.27; Zn -1.31 -1.08 -1.21; In 0.04 1.97 -0.78; Zn -1.32 0.61 1.87; O -2.02 -1.12 1.15; In 2.01 -1.20 -1.43; O 0.35 -0.37 3.10; O -2.01 2.31 -0.95; O 0.92 1.63 -2.68; O 1.86 2.89 -0.27; O 3.36 0.42 -0.80; O -3.12 -0.31 -1.54; O -0.77 -0.98 -3.27", "imaginary_wavenumber_cm⁻¹": 177}, "end": {"trapped_electrons": {"of_the_highest_filled_level": "In with 4 O has 12% (and gains 0.43 e), Zn with 3 O has 12% (and gains 0.37 e), Zn with 3 O has 10% (and gains 0.27 e)", "closest_of_those_metals": "Zn–Zn at 2.56 Å, against 3.08 in the perfect film"}, "metals_about_the_emptied_site": "InZn3"}, "end_over_the_start_eV": {"r²SCAN": 0.04, "HSE06": 0.13, "DD-PBE0": 0.14, "HISS": 0.26, "HSE06, relaxed": 0.13}, "barrier_eV": {"r²SCAN": 0.91, "HSE06": 1.05, "DD-PBE0": 1.09, "HISS": 1.4, "HSE06, relaxed": 1.04}, "barrier's_range_across_methods": {"eV": 0.48, "percent_of_their_mean": 44}, "zero-point_change_eV": -0.07, "rates": {"100 °C": {"prefactor_THz": 41.0, "log10_of_the_rate_per_second": {"DD-PBE0": -1.1, "HISS": -5.2}, "range_in_decades": 4.1}, "250 °C": {"prefactor_THz": 32.0, "log10_of_the_rate_per_second": {"DD-PBE0": 3.0, "HISS": 0.1}, "range_in_decades": 2.9}, "400 °C": {"prefactor_THz": 29.0, "log10_of_the_rate_per_second": {"DD-PBE0": 5.3, "HISS": 3.0}, "range_in_decades": 2.3}}, "notes": ["At the saddle, in r²SCAN, HSE06 and relaxed HSE06, the highest filled level lies over the conduction edge or within 0.3 eV of it, so in a larger cell the band may take its electrons.", "At the end, in r²SCAN, the highest filled level lies over the conduction edge or within 0.3 eV of it, so in a larger cell the band may take its electrons."]}]}], "note_on_the_runs": "A run of rough relaxations has up to four, with the time of all and the steps of the longest.", "run_times": ["rough r²SCAN relaxations of a search, in our DFT code, 12 runs (152 atoms): 162 to 377 s each on 8 vCPUs (AMD EPYC, Intel Xeon).", "rough r²SCAN bands, with their saddles and descents, in our DFT code, 73 runs (152 atoms): 92 to 1,406 s each on 8 vCPUs (AMD EPYC).", "r²SCAN saddle search and single point, in our DFT code, 5 runs (152 atoms): 190 to 284 s each on 8 vCPUs (AMD EPYC).", "single points in HSE06, DD-PBE0, HISS, with the search for lower states, in our DFT code, 8 runs (152 atoms): 32 to 80 s each on one H200.", "HSE06 saddle search and single point, in our DFT code, 4 runs (152 atoms): 21 to 23 s each on one H200.", "r²SCAN relaxation and single point, in our DFT code, 4 runs (152 atoms): 127 to 207 s each on 8 vCPUs (AMD EPYC).", "HSE06 relaxation and single point, in our DFT code, 4 runs (152 atoms): 17 to 20 s each on one H200.", "the whole cell's rough r²SCAN force constants, by finite differences, in our DFT code, 6 runs (152 atoms): 123 to 164 s each on one H200.", "the whole cell's rough r²SCAN force constants, by finite differences, in our DFT code (152 atoms): 148 s on one H100.", "single points in r²SCAN, HSE06, DD-PBE0, HISS, with the search for lower states, in our DFT code, 2 runs (152 atoms): 35 s each on one H100."]}